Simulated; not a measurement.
{"material": "P4/mcc TaTe₄(100) on P6₃/m AcBr₃(11-20)", "family": "metals on semiconductors and insulators", "design": {"substrate": "AcBr3", "film": "TaTe4", "fit": 1}, "method": "One abrupt interface between two stoichiometric slabs in vacuum, at 0 K, with the film strained to the substrate. Indices are on the axes of each space group's standard setting. Each crystal was relaxed beforehand in r²SCAN+rVV10 in VASP. The learned potential PET-MAD ranked its faces and endings, and with D3 chose the arrangement, and but for magnetic metals and some other magnets set the film's thinning and inner displacements and each slab's far face, which DFT holds as they are. r²SCAN+rVV10 in our DFT code (PAW, 480 eV, dipole correction) relaxed up to 6 Å on each side of the interface, and the same atoms of each slab alone, for up to three pairs of endings. The values are those of the pair with the highest work of separation less the cost of its two cuts, which is the potential's less what the bare slabs gain in DFT. Band edges are those of the unstrained bulk crystals in HSE06, plus any spin–orbit shift from r²SCAN in VASP, lined up by the atoms' potentials in each slab's middle, and followed to the interface along any field there.", "check_against_measurements": {"summary": "The barriers were compared with published measurements on 249 pairs, whatever face was measured and with a pair's two barriers related by its measured gap, and were 0.45 eV off for electrons and 0.53 for holes (root mean square), with the largest misses on wide gaps. Their differences between two substrates under one metal beat predicting none, though for electrons only narrowly without the gaps of over 5 eV, but those between two metals on one substrate didn't: they were 0.44 eV off against 0.38, though 70% of those measured at 0.2 eV or more had the right sign. The works were compared with those of 62 pairs, mostly from liquid drops on ceramics or glass and then raised by 28% (the median by which the solid metals' calculated surface energies exceed their liquids' measured surface tensions), and were 0.76 J/m² too high on average, most of all on nitrides, SiC and diamond, and their differences were worse than predicting none (1.04 against 0.54 J/m²). The dipole is unchecked. Where two metals' barriers were calculated to differ by 0.65 eV or more, the measured difference was typically a third of that, so a ranking of metals is the calculation's, and may not hold in real contacts. The 25 electron barriers that were calculated at 0.6 eV or less, with 1.5 eV or more for holes, were 0.5 eV too low on average. About a fifth of the library was added after this comparison: most of its magnets, ordered alloys and semimetals, every crystal of over 24 atoms, and those with Pr, Nd or a noble gas. Eleven electron barriers with those metals, seven of them Cr's, were then 0.77 eV off, or 0.43 without Cr on BN, which was 2.2 eV too low. Three more were stopped unfinished.", "properties": {"electron barrier": {"bar": "missed, with an error in a change of substrate of 0.63 eV, against a bar of 0.40 and 1.31 for predicting no change", "least_change_taken_as_resolved": "0.65 eV"}, "hole barrier": {"bar": "missed, with an error in a change of substrate of 0.80 eV, against a bar of 0.40 and 1.71 for predicting no change", "least_change_taken_as_resolved": "0.8 eV"}}, "failed": {"a barrier's change between two metals on one substrate": "an error of 0.44 eV, against a bar of 0.40 and 0.38 for predicting no change", "work of separation": "an error in a change of 1.04 J/m², against a bar of 0.45 and 0.54 for predicting no change"}}, "known_limit": "Against measurements of liquid metals on crystals with a gap, this method's works of separation did worse than predicting no change. They are those of ideal, clean faces, and can be many times the measured ones, above all on diamond, SiC and nitrides.", "warnings": ["Nothing tests how far the two crystals would react in time, or whether this interface could be grown. Other faces, endings or oxygen contents can give very different values."], "caution": "Some of these results are doubtful; see the notes after them.", "substrate": {"formula": "AcBr3", "space_group": "P6_3/m", "lattice_lengths_A": [8.083, 8.083, 4.706], "face": "(11-20)", "cells_in_the_ending": 1, "outer_planes_before_relaxing": "Br, Br at 0.9 Å, Br at 1.3 Å, Ac₂ at 2.2 Å (the cut goes through a plane of Br₂, and leaves it partly filled, with Br)", "on_the_relaxed_bare_face": "each element's outermost atom lies at a depth of 0.0 Å for Br and 2.0 Å for Ac", "hse06_gap_eV": 4.93, "r2scan_rvv10_gap_without_spin_orbit_coupling_eV": 4.54, "spin_orbit_coupling_included": true, "bare_ionisation_energy_eV": 7.74, "bare_electron_affinity_eV": 2.81}, "film": {"formula": "TaTe4", "space_group": "P4/mcc", "lattice_lengths_A": [6.552, 6.552, 6.866], "face": "(100)", "cells_in_the_ending": 1, "outer_planes_before_relaxing": "Te₂, Te₂ at 1.2 Å, Ta₂ at 2.1 Å", "on_the_relaxed_bare_face": "each element's outermost atom lies at a depth of 0.0 Å for Te and 2.2 Å for Ta", "note": "The lattice lengths are the unstrained crystal's, and the bare levels the strained film's.", "bare_work_function_eV": 4.85}, "fit": "3 cells of TaTe₄(100) on 2 of AcBr₃(11-20), with [011] along [0001], in 131.8 Å² and 140 atoms; the film is strained by +1.2% and −3.5% in the plane and +0.0% along its normal", "values": {"electron_barrier_eV": 1.88, "hole_barrier_eV": 3.05, "work_of_separation_J_per_m2": 0.16, "shortest_distance_across_A": 3.4, "interface_dipole_eV": 0.17}, "standard_errors": {}, "definitions": {"electron_barrier_eV": "The substrate's conduction edge less the Fermi level.", "hole_barrier_eV": "The Fermi level less the substrate's valence edge.", "work_of_separation_J_per_m2": "The energy to part the interface into two relaxed slabs, with the film still strained.", "shortest_distance_across_A": "The shortest distance between an atom of the substrate and one of the film.", "interface_dipole_eV": "How far joining raises the film's levels against the substrate's, from where a common vacuum level puts them."}, "search": ["the learned potential PET-MAD, with D3's dispersion, relaxed 32 placings, and has a work of separation of 0.18 J/m² for this one", "AcBr₃ ends, before relaxing and in one cell of its face, in Br, Br at 0.9 Å, Br at 1.3 Å, Ac₂ at 2.2 Å (the cut goes through a plane of Br₂, and leaves it partly filled, with Br)", "TaTe₄ ends, before relaxing and in one cell of its face, in Te₂, Te₂ at 1.2 Å, Ta₂ at 2.1 Å"], "other_endings": [], "bonding": "shortest distance across 3.40 Å (Te–Br, the film's atom first); contacts within 1.17 times their covalent radii and 0.7 Å of both atoms' shortest: none", "structure": {"cell_A": [[-9.412, 0.0, 0.0], [-4.706, -14.0, 0.0], [0.0, 0.0, 48.0]], "symbols": "Br Br Br Ac Ac Br Br Br Br Br Br Ac Ac Br Br Br Br Br Br Ac Ac Br Br Br Br Br Br Ac Ac Br Br Br Br Br Br Ac Ac Br Br Br Br Br Br Ac Ac Br Br Br Br Br Br Ac Ac Br Br Br Br Br Br Ac Ac Br Br Br Br Br Br Ac Ac Br Br Br Br Br Br Ac Ac Br Br Br Te Te Te Te Ta Ta Te Te Te Te Te Te Te Te Ta Ta Te Te Te Te Te Te Te Te Ta Ta Te Te Te Te Te Te Te Te Ta Ta Te Te Te Te Te Te Te Te Ta Ta Te Te Te Te Te Te Te Te Ta Ta Te Te Te Te", "substrate_atoms": 80, "positions_from_the_learned_potential_A": [[-8.24, -2.28, 7.42], [-5.88, -13.39, 8.15], [-5.88, -9.88, 8.51], [-8.24, -11.68, 9.6], [-5.89, -2.26, 9.52], [-8.23, -4.37, 10.26], [-8.23, -0.61, 10.9], [-8.23, -9.04, 11.34], [-5.88, -12.02, 11.71], [-5.88, -6.38, 12.16], [-5.88, -2.66, 12.68], [-8.24, -4.67, 13.47], [-5.88, -9.33, 13.47], [-8.24, -11.33, 14.32], [-8.24, -7.6, 14.77], [-8.24, -2.08, 15.36], [-5.88, -4.92, 15.62], [-5.88, -13.4, 16.21], [-5.88, -9.68, 16.66], [-8.24, -11.67, 17.51], [-5.88, -2.33, 17.51], [-8.24, -4.32, 18.36], [-8.24, -0.6, 18.81], [-8.24, -9.08, 19.4], [-5.88, -11.93, 19.66], [-5.88, -6.4, 20.25], [-5.88, -2.68, 20.7], [-8.24, -4.67, 21.55], [-5.88, -9.33, 21.55], [-8.26, -11.38, 22.27], [-8.23, -7.64, 22.85], [-8.14, -2.11, 23.43], [-5.9, -4.95, 23.73], [-5.88, -13.46, 24.03], [-5.9, -9.69, 24.69], [-8.29, -11.88, 25.37], [-5.85, -2.39, 25.79], [-8.26, -4.14, 26.77], [-8.35, -0.61, 26.72], [-6.02, -11.67, 27.44], [-3.53, -2.28, 7.42], [-10.59, -13.39, 8.15], [-10.59, -9.88, 8.51], [-12.95, -11.68, 9.6], [-1.18, -2.26, 9.52], [-3.53, -4.37, 10.26], [-3.53, -0.61, 10.9], [-3.53, -9.04, 11.34], [-10.59, -12.02, 11.71], [-10.58, -6.38, 12.16], [-1.17, -2.66, 12.68], [-3.53, -4.67, 13.47], [-10.59, -9.33, 13.47], [-12.94, -11.33, 14.32], [-3.53, -7.6, 14.77], [-3.53, -2.08, 15.36], [-10.59, -4.92, 15.62], [-10.59, -13.4, 16.21], [-10.59, -9.68, 16.66], [-12.94, -11.67, 17.51], [-1.18, -2.33, 17.51], [-3.53, -4.32, 18.36], [-3.53, -0.6, 18.81], [-3.53, -9.08, 19.4], [-10.59, -11.93, 19.66], [-10.59, -6.4, 20.25], [-1.18, -2.68, 20.7], [-3.53, -4.67, 21.55], [-10.59, -9.33, 21.55], [-12.92, -11.38, 22.29], [-3.53, -7.63, 22.87], [-3.6, -2.04, 23.41], [-10.54, -5.04, 23.67], [-10.62, -13.54, 24.13], [-10.58, -9.69, 24.75], [-12.95, -11.79, 25.41], [-1.17, -2.41, 25.38], [-3.43, -4.31, 26.35], [-3.37, -0.68, 26.94], [-10.59, -11.88, 27.5], [-3.6, -3.39, 40.58], [-6.82, -11.26, 40.58], [-0.83, -0.66, 39.44], [-9.59, -13.99, 39.45], [-7.56, -9.65, 38.35], [-5.21, -11.99, 38.35], [-2.49, -2.26, 37.46], [-7.94, -12.38, 37.47], [-4.76, -13.88, 36.22], [-5.67, -0.76, 36.22], [-3.33, -3.1, 34.15], [-7.14, -11.54, 34.21], [-0.89, -0.81, 32.93], [-9.54, -13.91, 32.94], [-7.67, -9.63, 32.08], [-5.23, -12.08, 32.12], [-2.52, -2.27, 30.89], [-7.97, -12.38, 31.04], [-13.96, -13.62, 29.89], [-5.93, -1.02, 29.74], [-8.3, -8.05, 40.58], [-6.82, -1.92, 40.58], [-5.54, -5.33, 39.44], [-9.59, -4.65, 39.45], [-7.56, -0.32, 38.35], [-5.21, -2.66, 38.35], [-7.19, -6.93, 37.46], [-7.94, -3.04, 37.47], [-4.76, -4.55, 36.22], [-10.38, -5.43, 36.22], [-8.05, -7.77, 34.17], [-7.05, -2.2, 34.15], [-5.53, -5.38, 32.84], [-9.49, -4.56, 32.87], [-7.56, -0.36, 32.02], [-5.2, -2.62, 32.0], [-7.25, -6.97, 30.9], [-7.87, -3.01, 30.91], [-4.5, -4.22, 29.79], [-10.6, -5.65, 29.69], [-13.01, -12.72, 40.58], [-11.53, -6.59, 40.58], [-10.24, -9.99, 39.44], [-4.89, -9.32, 39.45], [-2.86, -4.99, 38.35], [-9.92, -7.32, 38.35], [-11.9, -11.6, 37.46], [-3.23, -7.71, 37.47], [-9.47, -9.21, 36.22], [-5.67, -10.09, 36.22], [-12.76, -12.48, 34.18], [-2.38, -6.82, 34.11], [-10.39, -9.99, 32.91], [-4.87, -9.27, 32.74], [-2.8, -4.93, 31.97], [-9.88, -7.28, 31.97], [-11.95, -11.69, 30.98], [-3.0, -7.47, 30.67], [-9.1, -8.95, 29.75], [-5.6, -10.06, 30.18]], "relaxed_positions_A": [[-8.24, -2.28, 7.42], [-5.88, -13.39, 8.15], [-5.88, -9.88, 8.51], [-8.24, -11.68, 9.6], [-5.89, -2.26, 9.52], [-8.23, -4.37, 10.26], [-8.23, -0.61, 10.9], [-8.23, -9.04, 11.34], [-5.88, -12.02, 11.71], [-5.88, -6.38, 12.16], [-5.88, -2.66, 12.68], [-8.24, -4.67, 13.47], [-5.88, -9.33, 13.47], [-8.24, -11.33, 14.32], [-8.24, -7.6, 14.77], [-8.24, -2.08, 15.36], [-5.88, -4.92, 15.62], [-5.88, -13.4, 16.21], [-5.88, -9.68, 16.66], [-8.24, -11.67, 17.51], [-5.88, -2.33, 17.51], [-8.24, -4.32, 18.36], [-8.24, -0.6, 18.81], [-8.24, -9.08, 19.4], [-5.88, -11.93, 19.66], [-5.88, -6.4, 20.25], [-5.88, -2.68, 20.7], [-8.24, -4.67, 21.55], [-5.88, -9.33, 21.55], [-8.25, -11.33, 22.38], [-8.24, -7.61, 22.83], [-8.21, -2.11, 23.42], [-5.89, -4.95, 23.72], [-5.9, -13.46, 24.21], [-5.89, -9.67, 24.74], [-8.28, -11.78, 25.52], [-5.86, -2.42, 25.62], [-8.23, -4.13, 26.72], [-8.26, -0.61, 26.81], [-5.97, -11.66, 27.56], [-3.53, -2.28, 7.42], [-10.59, -13.39, 8.15], [-10.59, -9.88, 8.51], [-12.95, -11.68, 9.6], [-1.18, -2.26, 9.52], [-3.53, -4.37, 10.26], [-3.53, -0.61, 10.9], [-3.53, -9.04, 11.34], [-10.59, -12.02, 11.71], [-10.58, -6.38, 12.16], [-1.17, -2.66, 12.68], [-3.53, -4.67, 13.47], [-10.59, -9.33, 13.47], [-12.94, -11.33, 14.32], [-3.53, -7.6, 14.77], [-3.53, -2.08, 15.36], [-10.59, -4.92, 15.62], [-10.59, -13.4, 16.21], [-10.59, -9.68, 16.66], [-12.94, -11.67, 17.51], [-1.18, -2.33, 17.51], [-3.53, -4.32, 18.36], [-3.53, -0.6, 18.81], [-3.53, -9.08, 19.4], [-10.59, -11.93, 19.66], [-10.59, -6.4, 20.25], [-1.18, -2.68, 20.7], [-3.53, -4.67, 21.55], [-10.59, -9.33, 21.55], [-12.94, -11.34, 22.39], [-3.53, -7.6, 22.83], [-3.54, -2.09, 23.41], [-10.56, -4.96, 23.69], [-10.59, -13.49, 24.24], [-10.6, -9.67, 24.75], [-12.95, -11.76, 25.53], [-1.16, -2.4, 25.51], [-3.46, -4.23, 26.47], [-3.48, -0.65, 26.93], [-10.61, -11.74, 27.6], [-3.61, -3.32, 41.0], [-6.83, -11.2, 41.0], [-0.84, -0.6, 39.86], [-9.6, -13.92, 39.87], [-7.57, -9.59, 38.77], [-5.22, -11.93, 38.77], [-2.5, -2.2, 37.88], [-7.94, -12.32, 37.89], [-4.77, -13.82, 36.64], [-5.68, -0.7, 36.64], [-3.34, -3.1, 34.48], [-7.09, -11.41, 34.43], [-0.83, -0.8, 33.3], [-9.52, -13.91, 33.28], [-7.85, -9.42, 32.38], [-5.08, -12.17, 32.42], [-2.51, -2.19, 31.24], [-7.92, -12.27, 31.48], [-13.89, -13.62, 30.16], [-5.9, -0.99, 30.06], [-8.31, -7.99, 41.0], [-6.83, -1.86, 41.0], [-5.54, -5.27, 39.86], [-9.6, -4.59, 39.87], [-7.57, -0.26, 38.77], [-5.22, -2.59, 38.77], [-7.2, -6.87, 37.88], [-7.94, -2.98, 37.89], [-4.77, -4.49, 36.64], [-10.38, -5.37, 36.64], [-8.17, -7.65, 34.49], [-7.01, -2.16, 34.5], [-5.57, -5.34, 33.19], [-9.56, -4.49, 33.19], [-7.47, -0.38, 32.33], [-5.17, -2.63, 32.31], [-7.32, -6.87, 31.19], [-7.86, -2.98, 31.22], [-4.51, -4.12, 30.03], [-10.68, -5.56, 29.95], [-13.02, -12.66, 41.0], [-11.54, -6.53, 41.0], [-10.25, -9.93, 39.86], [-4.9, -9.26, 39.87], [-2.87, -4.93, 38.77], [-9.93, -7.26, 38.77], [-11.91, -11.54, 37.88], [-3.24, -7.65, 37.89], [-9.47, -9.15, 36.64], [-5.68, -10.03, 36.64], [-12.71, -12.49, 34.52], [-2.41, -6.72, 34.41], [-10.48, -9.87, 33.23], [-4.92, -9.24, 33.02], [-2.87, -4.85, 32.24], [-10.02, -7.12, 32.24], [-11.91, -11.67, 31.29], [-3.13, -7.4, 30.98], [-9.21, -8.83, 30.03], [-5.72, -10.08, 30.56]], "largest_force_eV_per_A": 0.068}, "notes_on_the_results": {"warnings": ["AcBr₃'s bare levels, and so the dipole, are those of its partly filled plane, and may be far from a real surface's. So may the line-up, where the crystals hardly bond."]}, "run_times": ["structure search with the learned potential PET-MAD and D3 (140 atoms): 174 s on 16 vCPUs (AMD EPYC).", "r²SCAN+rVV10 potentials and edges of a bulk crystal in our DFT code (8 atoms): 7 s on 16 vCPUs (Intel Xeon).", "HSE06 band edges of a bulk crystal in our DFT code (8 atoms): 58 s on 16 vCPUs (AMD EPYC).", "r²SCAN+rVV10 relaxation of a slab in our DFT code, 2 runs (140 atoms): 718 to 3,909 s each on 60 vCPUs (AMD EPYC, Intel Xeon).", "r²SCAN+rVV10 single point of a slab in our DFT code (140 atoms): 545 s on 60 vCPUs (AMD EPYC).", "r²SCAN+rVV10 relaxation of a slab in our DFT code (80 atoms): 658 s on 16 vCPUs (Intel Xeon).", "r²SCAN+rVV10 single point of a slab in our DFT code (80 atoms): 500 s on 16 vCPUs (Intel Xeon).", "r²SCAN+rVV10 relaxation of a slab in our DFT code (60 atoms): 186 s on 16 vCPUs (Intel Xeon).", "r²SCAN+rVV10 single point of a slab in our DFT code (60 atoms): 103 s on 16 vCPUs (Intel Xeon)."]}